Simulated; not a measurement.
{"formula": "Pd12P5", "space_group": "I4/m", "property": "electric field gradients and quadrupole couplings", "method": {"name": "r²SCAN", "program": "dft", "known_error": "In our tests on 74 crystals, 83 quadrupole couplings of various elements lay typically 10% from the measured ones, and within 25% four times in five, though small ones can be far off."}, "notes": ["The gradients are for atoms at rest. Vzz is the tensor's principal value of largest size. A site's number counts its element's sites in the structure's order."], "caution": "Some of these results are doubtful; see the notes after them.", "values": {"sites": {"Pd1": {"Vzz_1e21_V_per_m2": null}, "Pd2": {"Vzz_1e21_V_per_m2": null}, "P1": {"Vzz_1e21_V_per_m2": -2.23, "asymmetry": 0.0, "Vzz_axis": "along c"}, "P2": {"Vzz_1e21_V_per_m2": -4.31, "asymmetry": 0.24, "Vzz_axis": "at right angles to c"}}}, "structure": {"cell": {"a": 9.403, "c": 5.624}, "sites": [["Pd", "8h", 0.0421, 0.3629, 0], ["Pd", "16i", 0.1269, 0.8314, 0.2526], ["P", "2a", 0, 0, 0], ["P", "8h", 0.203, 0.5566, 0]], "relaxed_in": "r²SCAN", "starting_structure": "a guess, made by putting other elements into another crystal's structure, and relaxing or resizing it with learned potentials"}, "ground_state": {"method": "r²SCAN", "program": "dft", "energy_above_hull_meV_per_atom": 65, "magnetic_order": "none"}, "notes_on_the_results": {"notes": ["In 10²¹ V/m², Vzz comes out as −4.09 (asymmetry 0.76) at Pd1 and −3.06 (asymmetry 0.31) at Pd2. That isn't given as a value, since it's what is left of large parts that cancel, on which our codes have disagreed.", "By Löwdin's projections, P1's p orbital along the axis of Vzz holds 1.23 electrons, and the two across it 1.17 each on average; P2's p orbital along the axis of Vzz holds 1.23 electrons, and the two across it 1.15 each on average. These counts move charge from anions to cations, so they compare only between sites with like neighbours, and to about 0.03 electron. In our tests an imbalance of under 0.2 electron followed the gradient poorly."]}, "run_times": {"this_property": ["r²SCAN single point with electric field gradients, 2 runs (17 atoms): 23 s (360 k-points) and 24 s (768 k-points) on 16 vCPUs (Intel Xeon).", "r²SCAN single point (17 atoms, 360 k-points): 17 s on 16 vCPUs (Intel Xeon).", "Together these used 17 vCPU-minutes."]}}